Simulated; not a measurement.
{"material": "F-43m TaRuSb(110) on R3c BiAlO₃(11-20)", "family": "junctions of semiconductors and insulators", "design": {"substrate": "BiAlO3", "film": "TaRuSb", "fit": 1}, "method": "One abrupt interface between two stoichiometric slabs in vacuum, at 0 K, with the film strained to the substrate. Indices are on the axes of each space group's standard setting. Each crystal was relaxed beforehand in r²SCAN+rVV10 in VASP. The learned potential PET-MAD ranked its faces and endings, and with D3 chose the arrangement, and but for magnetic metals and some other magnets set the film's thinning and inner displacements and each slab's far face, which DFT holds as they are. r²SCAN+rVV10 in our DFT code (PAW, 480 eV, dipole correction) relaxed up to 6 Å on each side of the interface, and the same atoms of each slab alone, for up to three pairs of endings. The values are those of the pair with the highest work of separation less the cost of its two cuts, which is the potential's less what the bare slabs gain in DFT. Band edges are those of the unstrained bulk crystals in HSE06, plus any spin–orbit shift, lined up by the atoms' potentials in each slab's middle, and followed to the interface along any field there. The spin–orbit shifts of BiAlO₃ are HSE06's own, on that build. They're how far the whole zone's edges move, against the mean potential, when the coupling is turned on. The spin–orbit shifts of TaRuSb are from r²SCAN in VASP.", "check_against_measurements": {"summary": "The valence offsets were compared with published measurements on 103 pairs, whatever face was measured, and the conduction offsets on 40, many of them derived from measured gaps. They were 0.91 and 0.93 eV off (root mean square). Half of the valence offsets were within 0.38 eV, but 19 missed by over 1 eV, and the worst by 3.9 eV. Sorted afterwards, those with a face that is said to be made neutral by a partly filled plane, or with a warning of a field, did no better than predicting no change, and those with a gap of over 6 eV were about 1.2 eV off. The work and the dipole are unchecked. About a fifth of the library was added after this comparison: most of its magnets, ordered alloys and semimetals, every crystal of over 24 atoms, and those with Pr, Nd or a noble gas.", "properties": {"valence offset": {"bar": "missed, with a mean error in a change of 0.92 eV, against a bar of 0.35 and 1.76 for predicting no change", "least_change_taken_as_resolved": "0.95 eV"}, "conduction offset": {"bar": "missed, with a mean error in a change of 0.70 eV, against a bar of 0.35 and 1.42 for predicting no change", "least_change_taken_as_resolved": "0.95 eV"}}}, "known_limit": "Our DFT code often warns that a k-mesh, which is shifted off Γ, lacks the crystal's symmetry. For 107 bulk crystals with that warning, the HSE06 gaps were within 0.1 eV of VASP's. Its effect on the slabs is untested.", "warnings": ["Nothing tests how far the two crystals would react in time, or whether this interface could be grown. Other faces, endings or oxygen contents can give very different values."], "caution": "Some of these results are doubtful; see the notes after them.", "substrate": {"formula": "BiAlO3", "space_group": "R3c", "lattice_lengths_A": [5.351, 5.351, 13.242], "face": "(11-20)", "cells_in_the_ending": 1, "outer_planes_before_relaxing": "O₂, Bi₂Al₂O at 1.4 Å, O at 1.6 Å, O₄ at 2.7 Å (the cut goes through a plane of O₄, and leaves it partly filled, with O₂)", "on_the_relaxed_bare_face": "each element's outermost atom lies at a depth of 0.0 Å for O, 0.9 Å for Bi and 1.4 Å for Al", "hse06_gap_eV": 3.56, "r2scan_rvv10_gap_without_spin_orbit_coupling_eV": 3.33, "spin_orbit_coupling_included": true, "bare_ionisation_energy_eV": null, "bare_electron_affinity_eV": null}, "film": {"formula": "TaRuSb", "space_group": "F-43m", "lattice_lengths_A": [6.141, 6.141, 6.141], "face": "(110)", "cells_in_the_ending": 1, "outer_planes_before_relaxing": "TaRuSb, TaRuSb at 2.2 Å", "on_the_relaxed_bare_face": "each element's outermost atom lies at a depth of 0.0 Å for Sb, 0.3 Å for Ru and 0.4 Å for Ta", "note": "The lattice lengths are the unstrained crystal's, and the bare levels the strained film's.", "hse06_gap_eV": 1.25, "r2scan_rvv10_gap_without_spin_orbit_coupling_eV": 0.86, "spin_orbit_coupling_included": true, "bare_ionisation_energy_eV": 4.78, "bare_electron_affinity_eV": 3.54}, "fit": "3 cells of TaRuSb(110) on 2 of BiAlO₃(11-20), with [1-1-2] along [2-201], in 81.8 Å² and 239 atoms; the film is strained by +1.7% and +0.6% in the plane and −1.1% along its normal", "values": {"valence_offset_eV": 2.23, "conduction_offset_eV": -0.08, "work_of_separation_J_per_m2": null, "shortest_distance_across_A": 1.86, "interface_dipole_eV": null, "alignment": "between types I and II, as the two conduction edges are nearly level"}, "standard_errors": {"work_of_separation_J_per_m2": null, "valence_offset_eV": 0.15, "conduction_offset_eV": 0.15, "interface_dipole_eV": null, "shortest_distance_across_A": 0.02}, "definitions": {"valence_offset_eV": "The film's valence edge less the substrate's.", "conduction_offset_eV": "The film's conduction edge less the substrate's.", "work_of_separation_J_per_m2": "The energy to part the interface into two relaxed slabs, with the film still strained.", "shortest_distance_across_A": "The shortest distance between an atom of the substrate and one of the film.", "interface_dipole_eV": "How far joining raises the film's levels against the substrate's, from where a common vacuum level puts them.", "standard_errors": "Rough allowances for tied endings, a field in a slab, charge in r²SCAN's bands or a semimetal's gap on the k-mesh. They aren't statistical, and leave out the method's own error."}, "search": ["BiAlO₃ ends, before relaxing and in one cell of its face, in O₂, Bi₂Al₂O at 1.4 Å, O at 1.6 Å, O₄ at 2.7 Å (the cut goes through a plane of O₄, and leaves it partly filled, with O₂)", "TaRuSb ends, before relaxing and in one cell of its face, in TaRuSb, TaRuSb at 2.2 Å"], "other_endings": null, "bonding": "shortest distance across 1.86 Å (Ta–O, the film's atom first); contacts within 1.17 times their covalent radii and 0.7 Å of both atoms' shortest: Ta–O 4.9 per nm² at 1.86–1.98 Å, Ru–O 2.4 per nm² at 2.22–2.38 Å, Ru–Bi 2.4 per nm² at 2.74–3.02 Å, Sb–Bi 2.4 per nm² at 2.80–3.22 Å", "structure": {"cell_A": [[0.073, 7.593, 0.0], [-10.776, 0.0, 0.0], [0.0, 0.0, 56.0]], "symbols": "O O O Bi Bi Al Al O O O O O O Bi Bi Al Al O O O O O O Bi Bi Al Al O O O O O O Bi Bi Al Al O O O O O O Bi Bi Al Al O O O O O O Bi Bi Al Al O O O O O O Bi Bi Al Al O O O O O O Bi Bi Al Al O O O O O O Bi Bi Al Al O O O O O O Bi Bi Al Al O O O O O O Bi Bi Al Al O O O O O O Bi Bi Al Al O O O O O O Bi Bi Al Al O O O O O O Bi Bi Al Al O O O Ta Ru Sb Ta Ru Sb Ta Ru Sb Ta Ru Sb Ta Ru Sb Ta Ru Sb Ta Ru Sb Ta Ru Sb Ta Ru Sb Ta Ru Sb Ta Ru Sb Ta Ru Sb Ta Ru Sb Ta Ru Sb Ta Ru Sb Ta Ru Sb Ta Ru Sb Ta Ru Sb Ta Ru Sb Ta Ru Sb Ta Ru Sb Ta Ru Sb Ta Ru Sb Ta Ru Sb Ta Ru Sb Ta Ru Sb Ta Ru Sb Ta Ru Sb Ta Ru Sb Ta Ru Sb Ta Ru Sb Ta Ru Sb Ta Ru Sb", "substrate_atoms": 140, "positions_from_the_learned_potential_A": [[-1.21, 2.32, 6.98], [-0.97, 5.78, 7.14], [-2.34, 0.22, 8.04], [-5.54, 0.1, 8.05], [-5.54, 3.9, 7.87], [-2.26, 5.96, 8.48], [-2.27, 2.04, 8.44], [-2.21, 4.07, 8.59], [-0.82, 1.87, 9.52], [-3.72, 6.19, 9.5], [-0.96, 6.3, 9.7], [-3.55, 2.04, 9.69], [-4.9, 4.06, 10.71], [-2.66, 3.9, 11.0], [-2.67, 0.14, 11.01], [-5.08, 2.13, 10.92], [-5.02, 5.93, 10.92], [-4.89, 0.27, 11.25], [-3.46, 5.84, 12.13], [-1.0, 2.37, 12.24], [-3.69, 2.36, 12.32], [-0.77, 5.86, 12.43], [-2.24, 0.26, 13.41], [-5.33, 0.04, 13.62], [-5.29, 3.84, 13.62], [-2.33, 5.91, 13.62], [-2.36, 2.12, 13.62], [-2.2, 4.06, 13.84], [-0.81, 2.07, 14.81], [-3.68, 6.17, 14.9], [-0.98, 6.17, 15.03], [-3.5, 2.07, 15.11], [-4.89, 4.06, 16.08], [-2.59, 3.84, 16.3], [-2.63, 0.04, 16.3], [-5.06, 2.12, 16.3], [-5.02, 5.91, 16.3], [-4.93, 0.26, 16.51], [-3.46, 5.86, 17.49], [-1.02, 2.37, 17.57], [-3.71, 2.37, 17.7], [-0.77, 5.86, 17.79], [-2.24, 0.26, 18.76], [-5.33, 0.04, 18.97], [-5.29, 3.84, 18.97], [-2.33, 5.91, 18.97], [-2.36, 2.12, 18.97], [-2.2, 4.06, 19.19], [-0.8, 2.06, 20.12], [-3.61, 6.09, 20.37], [-0.91, 6.15, 20.3], [-3.49, 2.09, 20.5], [-4.95, 4.06, 21.45], [-2.59, 3.9, 21.56], [-2.55, 0.16, 21.62], [-5.09, 2.1, 21.71], [-5.05, 5.95, 21.72], [-4.88, 0.24, 21.91], [-3.78, 5.63, 23.22], [-1.27, 2.17, 22.7], [-3.81, 2.53, 23.11], [-1.03, 6.01, 22.86], [-2.65, 0.22, 24.04], [-4.61, 7.49, 24.89], [-5.03, 3.98, 24.23], [-2.19, 5.9, 24.18], [-2.39, 2.15, 24.25], [-2.17, 4.1, 24.54], [-0.91, 1.91, 25.24], [-0.83, 6.36, 25.45], [-6.6, 2.32, 6.98], [-6.36, 5.78, 7.14], [-7.72, 0.22, 8.04], [-0.15, 0.1, 8.05], [-0.15, 3.9, 7.87], [-7.65, 5.96, 8.48], [-7.66, 2.04, 8.44], [-7.6, 4.07, 8.59], [-6.21, 1.87, 9.52], [-9.11, 6.19, 9.5], [-6.34, 6.3, 9.7], [-8.94, 2.04, 9.69], [-10.29, 4.06, 10.71], [-8.05, 3.9, 11.0], [-8.06, 0.14, 11.01], [-10.47, 2.13, 10.92], [-10.41, 5.93, 10.92], [-10.28, 0.27, 11.25], [-8.84, 5.84, 12.13], [-6.39, 2.37, 12.24], [-9.07, 2.36, 12.32], [-6.16, 5.86, 12.43], [-7.62, 0.26, 13.41], [-10.71, 0.04, 13.62], [-10.68, 3.84, 13.62], [-7.72, 5.91, 13.62], [-7.75, 2.12, 13.62], [-7.59, 4.06, 13.84], [-6.19, 2.07, 14.81], [-9.06, 6.17, 14.9], [-6.37, 6.17, 15.03], [-8.89, 2.07, 15.11], [-10.28, 4.06, 16.08], [-7.98, 3.84, 16.3], [-8.02, 0.04, 16.3], [-10.45, 2.12, 16.3], [-10.41, 5.91, 16.3], [-10.32, 0.26, 16.51], [-8.85, 5.86, 17.49], [-6.41, 2.37, 17.57], [-9.1, 2.37, 17.7], [-6.16, 5.86, 17.79], [-7.62, 0.26, 18.76], [-10.71, 0.04, 18.97], [-10.68, 3.84, 18.97], [-7.72, 5.91, 18.97], [-7.75, 2.12, 18.97], [-7.59, 4.06, 19.19], [-6.22, 2.03, 20.21], [-8.99, 6.11, 20.32], [-6.36, 6.18, 20.41], [-8.87, 2.07, 20.5], [-10.31, 4.03, 21.44], [-8.05, 3.99, 21.56], [-8.06, 0.15, 21.47], [-10.53, 2.15, 21.67], [-10.47, 5.92, 21.69], [-10.27, 0.3, 21.8], [-9.01, 5.81, 22.9], [-6.39, 2.47, 23.07], [-9.15, 2.34, 23.27], [-6.32, 5.56, 23.22], [-7.8, 0.19, 24.34], [-10.5, 0.37, 24.38], [-10.74, 3.92, 24.92], [-7.76, 6.06, 24.12], [-7.66, 1.91, 24.16], [-7.3, 2.69, 25.71], [-3.75, 2.04, 25.74], [-8.14, 5.13, 25.54], [-7.91, 3.95, 48.72], [-7.0, 1.46, 48.71], [-6.12, 6.4, 49.02], [-7.93, 0.17, 46.77], [-7.02, 5.18, 46.7], [-9.66, 5.24, 46.64], [-7.91, 3.94, 44.53], [-7.03, 1.42, 44.54], [-6.07, 6.49, 44.58], [-7.94, 0.15, 42.42], [-7.0, 5.21, 42.42], [-9.67, 5.22, 42.42], [-7.91, 3.95, 40.27], [-7.03, 1.41, 40.27], [-6.07, 6.49, 40.27], [-7.94, 0.15, 38.12], [-7.0, 5.21, 38.12], [-9.67, 5.22, 38.12], [-7.91, 3.95, 35.98], [-7.03, 1.41, 35.97], [-6.07, 6.49, 35.97], [-7.94, 0.15, 33.83], [-7.0, 5.21, 33.83], [-9.67, 5.22, 33.83], [-7.9, 3.95, 31.68], [-7.03, 1.43, 31.68], [-6.08, 6.5, 31.69], [-7.89, 0.18, 29.52], [-6.99, 5.23, 29.56], [-9.63, 5.25, 29.57], [-8.04, 4.01, 27.1], [-6.91, 1.44, 27.43], [-6.11, 6.48, 27.44], [-0.7, 6.48, 48.72], [-10.57, 3.99, 48.71], [-9.76, 1.34, 49.02], [-0.72, 2.7, 46.77], [-10.67, 0.11, 46.7], [-2.53, 0.18, 46.64], [-0.71, 6.47, 44.53], [-10.6, 3.95, 44.54], [-9.71, 1.42, 44.58], [-0.73, 2.68, 42.42], [-10.64, 0.15, 42.42], [-2.54, 0.16, 42.42], [-0.7, 6.48, 40.27], [-10.6, 3.95, 40.27], [-9.71, 1.43, 40.27], [-0.73, 2.68, 38.12], [-10.64, 0.15, 38.12], [-2.54, 0.16, 38.12], [-0.7, 6.48, 35.98], [-10.6, 3.95, 35.97], [-9.71, 1.43, 35.97], [-0.73, 2.68, 33.83], [-10.64, 0.15, 33.83], [-2.54, 0.16, 33.83], [-0.69, 6.47, 31.69], [-10.59, 3.93, 31.71], [-9.69, 1.41, 31.69], [-0.72, 2.63, 29.61], [-10.65, 0.13, 29.58], [-2.52, 0.15, 29.55], [-0.81, 6.34, 27.38], [-10.57, 3.92, 27.59], [-9.7, 1.31, 27.41], [-4.34, 1.42, 48.72], [-3.36, 6.52, 48.71], [-2.56, 3.87, 49.02], [-4.29, 5.23, 46.77], [-3.46, 2.65, 46.7], [-6.1, 2.71, 46.64], [-4.35, 1.41, 44.53], [-3.39, 6.48, 44.54], [-2.5, 3.95, 44.58], [-4.3, 5.21, 42.42], [-3.43, 2.68, 42.42], [-6.11, 2.69, 42.42], [-4.34, 1.42, 40.27], [-3.39, 6.48, 40.27], [-2.5, 3.96, 40.27], [-4.3, 5.21, 38.12], [-3.43, 2.68, 38.12], [-6.11, 2.69, 38.12], [-4.34, 1.42, 35.98], [-3.39, 6.48, 35.97], [-2.5, 3.96, 35.97], [-4.3, 5.21, 33.83], [-3.43, 2.68, 33.83], [-6.11, 2.69, 33.83], [-4.35, 1.42, 31.69], [-3.41, 6.47, 31.69], [-2.5, 3.97, 31.69], [-4.33, 5.24, 29.57], [-3.46, 2.67, 29.59], [-6.16, 2.74, 29.5], [-4.32, 1.4, 27.45], [-3.43, 6.52, 27.44], [-2.47, 4.03, 27.58]], "relaxed_positions_A": [[-1.21, 2.32, 6.98], [-0.97, 5.78, 7.14], [-2.34, 0.22, 8.04], [-5.54, 0.1, 8.05], [-5.54, 3.9, 7.87], [-2.26, 5.96, 8.48], [-2.27, 2.04, 8.44], [-2.21, 4.07, 8.59], [-0.82, 1.87, 9.52], [-3.72, 6.19, 9.5], [-0.96, 6.3, 9.7], [-3.55, 2.04, 9.69], [-4.9, 4.06, 10.71], [-2.66, 3.9, 11.0], [-2.67, 0.14, 11.01], [-5.08, 2.13, 10.92], [-5.02, 5.93, 10.92], [-4.89, 0.27, 11.25], [-3.46, 5.84, 12.13], [-1.0, 2.37, 12.24], [-3.69, 2.36, 12.32], [-0.77, 5.86, 12.43], [-2.24, 0.26, 13.41], [-5.33, 0.04, 13.62], [-5.29, 3.84, 13.62], [-2.33, 5.91, 13.62], [-2.36, 2.12, 13.62], [-2.2, 4.06, 13.84], [-0.81, 2.07, 14.81], [-3.68, 6.17, 14.9], [-0.98, 6.17, 15.03], [-3.5, 2.07, 15.11], [-4.89, 4.06, 16.08], [-2.59, 3.84, 16.3], [-2.63, 0.04, 16.3], [-5.06, 2.12, 16.3], [-5.02, 5.91, 16.3], [-4.93, 0.26, 16.51], [-3.46, 5.86, 17.49], [-1.02, 2.37, 17.57], [-3.71, 2.37, 17.7], [-0.77, 5.86, 17.79], [-2.24, 0.26, 18.76], [-5.33, 0.04, 18.97], [-5.29, 3.84, 18.97], [-2.33, 5.91, 18.97], [-2.36, 2.12, 18.97], [-2.2, 4.06, 19.19], [-0.76, 2.04, 20.09], [-3.65, 6.12, 20.3], [-0.91, 6.16, 20.32], [-3.47, 2.07, 20.51], [-4.96, 4.05, 21.34], [-2.59, 3.92, 21.62], [-2.63, 0.22, 21.66], [-5.12, 2.12, 21.69], [-5.06, 5.94, 21.66], [-4.91, 0.26, 21.89], [-3.76, 5.58, 23.07], [-1.32, 2.21, 22.65], [-3.84, 2.59, 23.1], [-0.93, 6.02, 23.05], [-2.72, 0.27, 23.96], [-4.92, 7.44, 25.09], [-5.03, 4.05, 24.24], [-2.3, 5.98, 24.16], [-2.41, 2.13, 24.23], [-2.18, 4.15, 24.5], [-0.86, 1.95, 25.18], [-1.39, 6.56, 25.76], [-6.6, 2.32, 6.98], [-6.36, 5.78, 7.14], [-7.72, 0.22, 8.04], [-0.15, 0.1, 8.05], [-0.15, 3.9, 7.87], [-7.65, 5.96, 8.48], [-7.66, 2.04, 8.44], [-7.6, 4.07, 8.59], [-6.21, 1.87, 9.52], [-9.11, 6.19, 9.5], [-6.34, 6.3, 9.7], [-8.94, 2.04, 9.69], [-10.29, 4.06, 10.71], [-8.05, 3.9, 11.0], [-8.06, 0.14, 11.01], [-10.47, 2.13, 10.92], [-10.41, 5.93, 10.92], [-10.28, 0.27, 11.25], [-8.84, 5.84, 12.13], [-6.39, 2.37, 12.24], [-9.07, 2.36, 12.32], [-6.16, 5.86, 12.43], [-7.62, 0.26, 13.41], [-10.71, 0.04, 13.62], [-10.68, 3.84, 13.62], [-7.72, 5.91, 13.62], [-7.75, 2.12, 13.62], [-7.59, 4.06, 13.84], [-6.19, 2.07, 14.81], [-9.06, 6.17, 14.9], [-6.37, 6.17, 15.03], [-8.89, 2.07, 15.11], [-10.28, 4.06, 16.08], [-7.98, 3.84, 16.3], [-8.02, 0.04, 16.3], [-10.45, 2.12, 16.3], [-10.41, 5.91, 16.3], [-10.32, 0.26, 16.51], [-8.85, 5.86, 17.49], [-6.41, 2.37, 17.57], [-9.1, 2.37, 17.7], [-6.16, 5.86, 17.79], [-7.62, 0.26, 18.76], [-10.71, 0.04, 18.97], [-10.68, 3.84, 18.97], [-7.72, 5.91, 18.97], [-7.75, 2.12, 18.97], [-7.59, 4.06, 19.19], [-6.21, 2.02, 20.18], [-8.99, 6.13, 20.31], [-6.37, 6.2, 20.36], [-8.88, 2.04, 20.48], [-10.34, 4.04, 21.4], [-8.08, 3.98, 21.61], [-8.09, 0.17, 21.47], [-10.54, 2.14, 21.7], [-10.49, 5.94, 21.73], [-10.25, 0.29, 21.85], [-9.0, 5.73, 22.93], [-6.41, 2.5, 23.02], [-9.14, 2.42, 23.19], [-6.35, 5.51, 23.08], [-7.87, 0.2, 24.2], [-10.62, 0.19, 24.6], [-10.74, 3.93, 24.78], [-7.71, 6.07, 24.08], [-7.69, 1.92, 24.1], [-7.29, 2.67, 25.65], [-3.47, 2.24, 25.83], [-7.84, 5.2, 25.59], [-7.71, 3.88, 48.71], [-6.8, 1.39, 48.7], [-5.92, 6.33, 49.01], [-7.73, 0.1, 46.76], [-6.82, 5.11, 46.7], [-9.46, 5.17, 46.63], [-7.71, 3.87, 44.52], [-6.83, 1.35, 44.54], [-5.87, 6.42, 44.57], [-7.74, 0.08, 42.41], [-6.8, 5.14, 42.41], [-9.47, 5.15, 42.41], [-7.71, 3.88, 40.26], [-6.83, 1.34, 40.26], [-5.87, 6.42, 40.26], [-7.74, 0.08, 38.12], [-6.8, 5.14, 38.11], [-9.47, 5.15, 38.11], [-7.71, 3.88, 35.97], [-6.83, 1.34, 35.97], [-5.87, 6.42, 35.97], [-7.74, 0.08, 33.82], [-6.8, 5.14, 33.82], [-9.47, 5.15, 33.82], [-7.69, 3.88, 31.66], [-6.82, 1.36, 31.65], [-5.88, 6.42, 31.67], [-7.71, 0.14, 29.49], [-6.78, 5.17, 29.5], [-9.41, 5.15, 29.59], [-7.89, 3.96, 27.02], [-6.68, 1.36, 27.33], [-5.86, 6.45, 27.54], [-0.5, 6.41, 48.71], [-10.37, 3.92, 48.7], [-9.56, 1.27, 49.01], [-0.52, 2.63, 46.76], [-10.46, 0.05, 46.7], [-2.33, 0.11, 46.63], [-0.5, 6.4, 44.52], [-10.4, 3.88, 44.54], [-9.51, 1.35, 44.57], [-0.53, 2.61, 42.41], [-10.44, 0.08, 42.41], [-2.34, 0.09, 42.41], [-0.5, 6.41, 40.26], [-10.4, 3.88, 40.26], [-9.51, 1.36, 40.26], [-0.53, 2.61, 38.12], [-10.44, 0.08, 38.11], [-2.34, 0.09, 38.11], [-0.5, 6.41, 35.97], [-10.4, 3.88, 35.97], [-9.51, 1.36, 35.97], [-0.53, 2.61, 33.82], [-10.44, 0.08, 33.82], [-2.34, 0.09, 33.82], [-0.5, 6.4, 31.68], [-10.4, 3.86, 31.7], [-9.5, 1.36, 31.69], [-0.53, 2.58, 29.56], [-10.45, 0.06, 29.58], [-2.35, 0.12, 29.53], [-0.47, 6.31, 27.49], [-10.37, 3.91, 27.49], [-9.5, 1.25, 27.43], [-4.14, 1.35, 48.71], [-3.16, 6.45, 48.7], [-2.35, 3.8, 49.01], [-4.09, 5.16, 46.76], [-3.26, 2.58, 46.7], [-5.89, 2.64, 46.63], [-4.14, 1.34, 44.52], [-3.19, 6.41, 44.54], [-2.3, 3.89, 44.57], [-4.1, 5.14, 42.41], [-3.23, 2.61, 42.41], [-5.91, 2.62, 42.41], [-4.14, 1.35, 40.26], [-3.19, 6.41, 40.26], [-2.3, 3.89, 40.26], [-4.1, 5.14, 38.12], [-3.23, 2.61, 38.11], [-5.91, 2.62, 38.11], [-4.14, 1.35, 35.97], [-3.19, 6.41, 35.97], [-2.3, 3.89, 35.97], [-4.1, 5.14, 33.82], [-3.23, 2.61, 33.82], [-5.91, 2.62, 33.82], [-4.14, 1.36, 31.66], [-3.21, 6.42, 31.66], [-2.3, 3.9, 31.69], [-4.08, 5.18, 29.5], [-3.23, 2.65, 29.55], [-5.94, 2.66, 29.47], [-4.11, 1.43, 27.37], [-3.16, 6.48, 27.35], [-2.25, 3.98, 27.51]], "largest_force_eV_per_A": 0.113}, "notes_on_the_results": {"warnings": ["BiAlO₃'s bare levels, and so the dipole, are those of its partly filled plane, and may be far from a real surface's. So may the line-up, where the crystals hardly bond.", "Alone, the slab of TaRuSb has states deep in its gap, as a face that isn't fully reconstructed does. Its bare levels, the dipole and the work may therefore be far from a real surface's, and so may the line-up where the crystals hardly bond.", "The joined cell has rearranged, moving an atom of O in BiAlO₃ by 2.7 Å, and another search could end elsewhere.", "The crystals have begun to react or mix, and the values include that. These atoms have lost at least half of their shortest bonds to their own crystal, and are bonded to the other: 1 O of BiAlO₃ (from Al to Ta).", "The comparison with measurements had no search of the whole zone, and took every spin–orbit shift from r²SCAN, so it doesn't test how the edges of BiAlO₃ are found here.", "Another pair of endings ties with the first, in this ranking or in the potential's alone, so its values could have come first."], "why_null": "Values of bare_ionisation_energy_eV, bare_electron_affinity_eV, work_of_separation_J_per_m2, interface_dipole_eV and other_endings that aren't known to be sound are left out."}, "run_times": ["structure search with the learned potential PET-MAD and D3 (239 atoms): 1,327 s on 16 vCPUs (AMD EPYC).", "r²SCAN+rVV10 potentials and edges of a bulk crystal in our DFT code, 2 runs (3 to 10 atoms): 5 s each on 16 vCPUs (AMD EPYC).", "HSE06 band edges of a bulk crystal in our DFT code, 2 runs (3 to 10 atoms): 8 to 10 s each on 16 vCPUs (AMD EPYC).", "r²SCAN+rVV10 relaxation of a slab in our DFT code, 8 runs (99 to 239 atoms): 78 to 4,071 s each on 16 vCPUs (AMD EPYC, Intel Xeon).", "r²SCAN+rVV10 single point of a slab in our DFT code, 7 runs (99 to 239 atoms): 78 to 692 s each on 16 vCPUs (AMD EPYC, Intel Xeon).", "HSE06 band edges of BiAlO₃, at listed points and over the zone, in our DFT code (10 atoms): 27 s on 16 vCPUs (AMD EPYC).", "HSE06 band edges of BiAlO₃ over the zone, without and with spin–orbit coupling, each started from r²SCAN, in our DFT code (10 atoms): 549 s on 16 vCPUs (Intel Xeon).", "HSE06 band edges of TaRuSb, at listed points and over the zone, in our DFT code (3 atoms): 25 s on 16 vCPUs (Intel Xeon)."]}